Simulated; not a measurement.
{"material": "amorphous Si₆₀Ta₄₀ oxynitride with 31% N", "family": "silicate, aluminate and oxynitride glasses", "design": {"Al": 0, "Mg": 0, "Sr": 0, "La": 0, "Y": 0, "Sc": 0, "Ta": 40, "Ti": 0, "nitrogen": 31}, "nominal_atomic_percent": {"Si": 20.66, "Ta": 13.77, "O": 45.25, "N": 20.33}, "method": "One small cell of this glass, which a learned potential quenched from the melt. r²SCAN in the DFT code relaxed the atoms without spin, in a cell whose volume the potential had set, and HSE06 was run on the result. A gap lies between a cell's highest filled and lowest empty levels at Γ, so tail and defect states count. The formation energy is from the elements' crystals and O₂ and N₂ molecules, with no correction. The quench is many orders of magnitude faster than any real melt's, and the glass has no hydrogen or pores, so a deposited film may be denser or lighter. This composition may crystallise, unmix or lose nitrogen when it is really melted.", "check_against_measurements": "None of these values has been checked against measurements.", "atoms_in_the_cell": {"N": 15, "O": 35, "Si": 15, "Ta": 11}, "shows_crystalline_order": false, "formation_energy_ev_per_atom": -2.25, "r2scan_gap_ev": 1.802, "hse06_gap_ev": 2.659, "relaxation": {"converged": true, "steps": 9, "energy_change_ev": -0.452, "largest_force_left_ev_per_angstrom": 0.039}, "structure_from_the_learned_potential": {"cubic_cell_side_angstrom": 10.273, "positions_angstrom": {"N": [[1.249, 5.929, 4.558], [5.685, 2.556, 6.624], [2.848, 3.411, 2.565], [8.191, 7.438, 5.439], [8.975, 4.592, 9.27], [6.495, 3.873, 1.842], [3.663, 4.741, 0.428], [6.461, 2.561, 9.409], [7.592, 4.88, 7.27], [4.252, 2.002, 0.394], [8.464, 2.128, 7.557], [9.323, 10.166, 9.146], [10.264, 4.169, 6.741], [7.795, 9.644, 3.657], [6.539, 0.502, 1.668]], "O": [[3.939, 4.325, 8.144], [7.95, 7.207, 8.704], [6.378, 0.367, 8.38], [0.711, 0.795, 7.213], [4.766, 8.558, 7.689], [3.261, 1.682, 7.775], [6.727, 6.852, 2.877], [1.578, 5.214, 9.113], [4.793, 2.257, 4.084], [1.597, 5.9, 1.822], [7.322, 1.996, 4.154], [2.469, 9.497, 8.542], [3.45, 7.002, 9.187], [3.737, 8.58, 5.303], [8.667, 4.873, 4.33], [6.301, 4.415, 4.592], [8.967, 1.455, 2.02], [4.682, 9.036, 2.916], [6.29, 5.408, 9.684], [0.81, 3.509, 0.709], [0.941, 2.773, 4.337], [7.318, 8.384, 0.742], [8.746, 10.008, 6.332], [5.517, 6.72, 6.0], [1.52, 0.954, 1.735], [10.245, 7.131, 10.059], [3.582, 6.047, 3.071], [2.131, 8.284, 3.236], [9.032, 5.444, 1.605], [3.167, 3.336, 5.809], [9.84, 9.221, 1.254], [4.554, 9.375, 10.134], [1.37, 1.396, 9.603], [2.819, 0.44, 4.05], [6.247, 9.292, 5.71]], "Si": [[3.339, 9.185, 3.854], [4.04, 3.004, 7.135], [2.032, 6.671, 3.311], [6.758, 1.894, 7.875], [3.034, 4.992, 1.963], [6.07, 2.795, 4.896], [5.074, 8.283, 6.158], [8.957, 3.806, 7.685], [3.78, 8.576, 8.937], [7.846, 9.083, 5.329], [9.364, 0.636, 7.539], [7.637, 5.607, 8.82], [3.164, 5.391, 9.192], [7.66, 0.957, 2.925], [1.987, 0.753, 8.219]], "Ta": [[0.219, 4.436, 4.954], [7.564, 5.155, 2.707], [8.885, 8.407, 9.912], [6.507, 8.785, 2.427], [5.655, 0.732, 10.229], [2.416, 2.404, 0.9], [5.537, 3.808, 0.248], [7.205, 5.887, 5.685], [10.156, 0.666, 0.752], [2.863, 2.346, 4.191], [0.124, 5.215, 0.151]]}}, "structure_relaxed_by_dft": {"cubic_cell_side_angstrom": 10.273, "positions_angstrom": {"N": [[1.326, 5.924, 4.66], [5.66, 2.581, 6.599], [2.864, 3.405, 2.536], [8.227, 7.514, 5.569], [8.954, 4.667, 9.227], [6.38, 3.867, 1.811], [3.579, 4.691, 0.38], [6.406, 2.568, 9.399], [7.589, 4.942, 7.212], [4.256, 1.982, 0.401], [8.443, 2.187, 7.565], [9.306, 10.261, 9.243], [0.064, 4.166, 6.774], [7.831, 9.663, 3.672], [6.539, 0.425, 1.664]], "O": [[3.865, 4.325, 8.103], [7.948, 7.273, 8.717], [6.393, 0.397, 8.356], [0.703, 0.846, 7.286], [4.909, 8.433, 7.695], [3.262, 1.69, 7.809], [6.805, 6.816, 2.969], [1.499, 5.304, 9.109], [4.736, 2.246, 4.068], [1.571, 5.842, 1.877], [7.291, 1.99, 4.13], [2.539, 9.439, 8.356], [3.458, 6.988, 9.166], [3.728, 8.584, 5.376], [8.689, 4.923, 4.338], [6.328, 4.38, 4.488], [8.933, 1.509, 2.0], [4.724, 8.969, 3.009], [6.261, 5.431, 9.636], [0.773, 3.43, 0.523], [0.938, 2.788, 4.331], [7.381, 8.299, 0.827], [8.73, 10.068, 6.407], [5.56, 6.729, 5.853], [1.516, 1.119, 1.855], [10.178, 7.147, 10.178], [3.624, 6.027, 3.058], [2.174, 8.233, 3.265], [8.988, 5.261, 1.639], [3.106, 3.252, 5.778], [9.905, 9.298, 1.298], [4.553, 9.395, 10.047], [1.516, 1.183, 9.706], [2.815, 0.384, 4.087], [6.253, 9.321, 5.67]], "Si": [[3.356, 9.142, 3.906], [3.998, 2.994, 7.101], [2.068, 6.617, 3.383], [6.735, 1.936, 7.856], [3.039, 4.994, 1.955], [6.02, 2.799, 4.844], [5.118, 8.267, 6.133], [8.963, 3.872, 7.628], [3.825, 8.545, 8.851], [7.868, 9.134, 5.384], [9.361, 0.7, 7.609], [7.601, 5.669, 8.759], [3.092, 5.4, 9.147], [7.645, 0.967, 2.893], [2.024, 0.705, 8.224]], "Ta": [[0.233, 4.456, 4.973], [7.495, 5.064, 2.726], [8.862, 8.417, 9.936], [6.548, 8.781, 2.495], [5.642, 0.747, 10.195], [2.443, 2.451, 0.871], [5.489, 3.842, 0.199], [7.273, 5.955, 5.591], [10.186, 0.702, 0.785], [2.789, 2.288, 4.151], [0.076, 5.192, 0.161]]}}, "run_times": ["a learned potential's quench at 7 K/ps in LAMMPS, 4 melts to a run, 4 runs (398 to 401 atoms): 2,813 to 4,245 s each on 4 vCPUs (AMD EPYC, Intel Xeon).", "a learned potential's quench of 6 small cells in LAMMPS (81 atoms): 158 s on 4 vCPUs (Intel Xeon).", "r²SCAN relaxation, 6 runs (76 to 84 atoms): 27 to 79 s each on 16 vCPUs (AMD EPYC, Intel Xeon).", "r²SCAN single point, 6 runs (76 to 84 atoms): 7 to 15 s each on 16 vCPUs (AMD EPYC, Intel Xeon).", "HSE06 single point, 6 runs (76 to 84 atoms): 20 to 32 s each on 16 vCPUs (AMD EPYC, Intel Xeon)."]}